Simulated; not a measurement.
{"series": "Adsorption of SiMe2(NMe2)2 on monoclinic ZrO₂(-111)", "what_changes": "how the surface is ended", "about": "These values are gathered from the members' own records, and the series may have further members that aren't given here. A pair of members is compared in the methods that have both. The methods disagree on it if two put it in opposite orders, each by more than any stated margin, and it's otherwise too close to tell if one is within that margin. Signs are counted likewise. A percentage is null where the mean size is within the margin. Agreement between methods doesn't show that they're right.", "quantities": [{"quantity": "adsorption energy, in eV", "methods_and_checks": ["Plane-wave PAW DFT, with one adsorbate in a periodic slab's cell. A learned potential proposed the poses, r²SCAN+rVV10 relaxed the best, and the other functionals took its lowest structure, which they relaxed again on metals and left as it was elsewhere, so another form may be lower in them. Each value is for the lowest structure found in which the adsorbate stays whole, counted from the clean slab and the free adsorbate, and is negative for binding. A member that reacted in every start, or in effect in its lowest structure, is missing. Reactions weren't searched for and no barrier was calculated, so a member with no remark on a lower product may be only metastable too. Members can also differ in their cell, as each one's coverage shows, and unlike surfaces in their slab's thickness and in how fully they're ended."], "members": [{"member": "bare monoclinic ZrO₂(-111)", "note": "0.8 per nm²; N bonded to the surface's Zr at 2.54 Å; its class is unchecked against measurements", "r²SCAN+rVV10": -1.83, "rev-vdW-DF2": -1.53, "RPBE-D3": -1.61, "HSE06-D3": -1.98, "ωB97M-V": -2.05}, {"member": "fluorinated monoclinic ZrO₂(-111), with 18.0 F per nm²", "note": "0.8 per nm²; N bonded to the surface's Zr at 2.37 Å, with 2 Zr–O and 4 Zr–F bonds of the slab opened; counted from a metastable form of the clean slab; its class is unchecked against measurements", "r²SCAN+rVV10": -1.81, "rev-vdW-DF2": -1.82, "RPBE-D3": -2.08, "HSE06-D3": -1.98, "ωB97M-V": -1.89}, {"member": "hydroxylated monoclinic ZrO₂(-111), with 4.5 bridging OH per nm²", "note": "0.8 per nm²; N bonded to the surface's Zr at 2.59 Å, with 1 Zr–O bond of the slab opened; its class is unchecked against measurements", "r²SCAN+rVV10": -1.59, "rev-vdW-DF2": -1.29, "RPBE-D3": -1.51, "HSE06-D3": -1.77, "ωB97M-V": -1.74}], "agreement": {"margin": 0.05, "all methods": {"on_each_member's_sign": {"agree": 3, "disagree": 0}, "on_each_pair's_order": {"agree": 2, "disagree": 1}}, "rev-vdW-DF2 against r²SCAN+rVV10": {"on_each_member's_sign": {"agree": 3, "disagree": 0}, "on_each_pair's_order": {"agree": 2, "disagree": 0, "too_close_to_tell": 1}, "mean_difference": 0.197, "mean_absolute_difference_as_percent_of_the_mean_size": 11.7, "mean_absolute_difference_in_changes_between_members_as_percent_of_their_mean_size": 129.2}, "RPBE-D3 against r²SCAN+rVV10": {"on_each_member's_sign": {"agree": 3, "disagree": 0}, "on_each_pair's_order": {"agree": 2, "disagree": 0, "too_close_to_tell": 1}, "mean_difference": 0.01, "mean_absolute_difference_as_percent_of_the_mean_size": 10.9, "mean_absolute_difference_in_changes_between_members_as_percent_of_their_mean_size": 204.2}, "HSE06-D3 against r²SCAN+rVV10": {"on_each_member's_sign": {"agree": 3, "disagree": 0}, "on_each_pair's_order": {"agree": 2, "disagree": 0, "too_close_to_tell": 1}, "mean_difference": -0.167, "mean_absolute_difference_as_percent_of_the_mean_size": 9.6, "mean_absolute_difference_in_changes_between_members_as_percent_of_their_mean_size": 12.5}, "ωB97M-V against r²SCAN+rVV10": {"on_each_member's_sign": {"agree": 3, "disagree": 0}, "on_each_pair's_order": {"agree": 2, "disagree": 0, "too_close_to_tell": 1}, "mean_difference": -0.15, "mean_absolute_difference_as_percent_of_the_mean_size": 8.6, "mean_absolute_difference_in_changes_between_members_as_percent_of_their_mean_size": 58.3}}}]}